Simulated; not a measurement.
{"reaction": "Rh(EtCp)(chd) + HBr → Rh(chd)Br + EtCpH", "what": "Protolysis in the gas: the Br of HBr takes the place of EtCp on Rh, and that leaves with its H.", "abbreviations": {"EtCpH": "1-ethylcyclopentadiene, C7H10", "EtCp": "ethylcyclopentadienyl, C7H9", "chd": "1,3-cyclohexadiene, C6H8"}, "about": "One reaction of two uncharged molecules in the gas. The first is a precursor for atomic layer or chemical vapour deposition, a fragment of one or the product of its earlier exchanges, and the other a co-reactant, etchant, by-product or radical that it may meet. Such reactions run where doses overlap, and are only analogues of those on a surface. The reaction was listed by rule, so the same pair may react faster in another way, and its molecules may never have been made. Each is taken as a monomer, though some, such as BH3 and many of Al's, dimerise. Formulas show which atoms are joined, and no multiple bonds.", "method": {"program": "PySCF 2.15.1, in Gaussian basis sets with density fitting. Elements beyond Kr have scalar-relativistic core potentials, and lighter ones no relativity.", "search": "The learned potential OrbMol-v2 searched each molecule's shapes, conformers and spins. It sought the path from random guesses with the bonds half made, and by drawing the free molecules together, and followed each saddle down on both sides. Isomers of one complex are taken to interconvert freely.", "structures": "The lowest few forms of each molecule and the lowest path's saddles were relaxed in ωB97X-D3(BJ), in def2-TZVP with def2-SVP on C and H. So were that path's intermediates, and the reactants' complex and the deepest one where the potential binds them by over 34 kJ/mol, in one whole spin. That functional also gave the harmonic vibrations (by finite differences), the dipoles, the Mayer bond orders and the Hirshfeld charges, whose free atoms are spherical, spin-restricted Hartree–Fock ones.", "energies": "Single points on those structures in def2-TZVPD, with no counterpoise correction. ωB97M-V is the main method, and each molecule has the spin that is lowest in it. Open shells are unrestricted, and so is a singlet saddle, pair's complex or molecule with a partly filled d shell, where ωB97X-D3(BJ) finds that lower. Those states were tested for stability only in that functional, from which the others start. The d⁰ molecules of Cr, Ru and Os were tested too, unless a doubt says otherwise, but are taken as open shells only where all four functionals prefer that by 8 kJ/mol or more, since exact exchange favours it. Other singlet molecules are restricted and untested. r²SCAN has no exact exchange, and usually puts barriers too low. Spin–orbit coupling is left out, but for the levels of free O, OH and halogen atoms, which are from separate first-order PBE0 runs in our DFT code.", "thermal_terms": "Ideal gases at 1 bar, of rigid rotors with unscaled harmonic vibrations, each in one conformer. The entropy of modes under about 100 cm⁻¹ is damped by Grimme's formula. All the methods share these terms.", "rates": "Transition-state theory from the free reactants over each saddle, with Eckart's tunnelling. That is in series with their meeting, as hard spheres 5 Å across, and with the products' parting, by detailed balance with such a meeting (or for a single product, with its falling apart at kT/h). They're forward rates, in the limit of high pressure, with any complex in a steady state. An error of 10 kJ/mol changes one eightfold at 300 °C. The shared entropies' error can be tenfold too, and isn't in the spread."}, "known_errors": ["Against measurements on small molecules, ωB97M-V missed three of our five marks. Its reaction enthalpies are off by 7 kJ/mol on average (8%) in 27 cases with no transition metal, which passed, and by 20 (24%) in 14 with one, which missed. Its 16 rates of abstraction are off threefold on average, which passed. Its 12 other rates are off twentyfold, and their changes between like cases by 106%, which missed. The worst are its only two of transition metals: Ti(NMe2)4 with NH3 is ten million times too slow, for no known reason, and Fe(CO)4 with H2, which changes spin, 20,000 times too fast. Its 20 activation energies are off by 7 kJ/mol (42%), which missed. In that order CCSD(T), which lacks that Ti case, is off by 6%, 16%, elevenfold, eightfold and 21%. Four more cases have no calculated rate. Nearly all the rates are of silanes and germanes, and none is of Mo, W, Ru, Rh or Ir, nor of an exchange between centres, a silylation, an addition to an oxo or a transfer of O.", "In 47 random cases with a rate, most of them small, a separate search from other random starts gave one over ten times higher in 1 (2%), by 300,000 times, and over ten times lower in 2.", "DFT refines only the potential's lowest saddle for a stage, unless that fails. "], "molecules": {"Rh(EtCp)(chd)": {"spin": "singlet", "reacting_bonds": ["Rh–C 2.21 Å, order 0.38; summed over that group's 5 donor atoms, 1.84"], "charges_e": ["Rh +0.33"], "dipole_D": 0.2, "symmetry_number": 1}, "HBr": {"spin": "singlet", "reacting_bonds": ["H–Br 1.42 Å, order 0.99"], "dipole_D": 0.95, "symmetry_number": 1}, "Rh(chd)Br": {"spin": "singlet", "reacting_bonds": ["Rh–Br 2.38 Å, order 0.85"], "charges_e": ["Rh +0.29"], "dipole_D": 5.89, "symmetry_number": 1}, "EtCpH": {"spin": "singlet", "reacting_bonds": ["H–C 1.11 Å, order 0.92"], "dipole_D": 0.76, "symmetry_number": 1}}, "reaction_enthalpy_at_298_K_kJ_mol": {"ωB97M-V": 73.4, "PW6B95-D3(BJ)": 69.3, "PBE0-D3(BJ)": 66.5, "r²SCAN-D4": 64.6, "range": "8.8 kJ/mol, 13% of their mean size", "signs": "agree"}, "of_which_zero_point_kJ_mol": 8.8, "reaction_entropy_at_298_K_J_mol_K": 53.1, "ωB97M-V_reaction_free_energy_at_1_bar_kJ_mol": {"100 °C": 53.7, "200 °C": 48.7, "300 °C": 43.9, "400 °C": 39.3}, "paths": [{"whole_spin": "singlet", "tries": 256, "path": "The lowest found. A lower one may exist.", "stages": [{"saddle_between": "the reactants' complex and the products' complex, by descents on the potential, whose saddle is like this one", "imaginary_mode_cm-1": "363i", "enthalpy_over_the_free_reactants_at_298_K_kJ_mol": {"ωB97M-V": 62.4, "PW6B95-D3(BJ)": 54.5, "PBE0-D3(BJ)": 44.7, "r²SCAN-D4": 36.8, "range": "25.6 kJ/mol, 52% of their mean size", "signs": "agree"}, "of_which_zero_point_kJ_mol": 1.4, "entropy_at_298_K_J_mol_K": -152.4, "parting": ["Rh–C 2.21 Å, order 0.40; summed over that group's 5 donor atoms, 1.63", "H–Br 1.99 Å, order 0.37"], "forming": ["Rh–Br 3.69 Å, order 0.08", "H–C 1.28 Å, order 0.54"], "charge_on_the_first_reactants_atoms_e": 0.46, "structure_Å": "Rh 0.00 0.00 0.00; C -1.74 -2.00 -2.96; H -1.99 -2.01 -4.03; H -2.23 -1.13 -2.50; H -2.17 -2.91 -2.51; C -0.23 -1.93 -2.77; H 0.20 -1.05 -3.28; H 0.26 -2.80 -3.23; C 0.21 -1.86 -1.34; C -0.51 -2.19 -0.18; H -1.54 -2.54 -0.15; C 0.34 -1.96 0.97; H 0.05 -2.13 2.01; C 1.59 -1.51 0.53; H 2.45 -1.29 1.16; C 1.57 -1.42 -0.94; H 2.44 -1.72 -1.53; C -0.10 1.80 1.04; H 0.73 2.14 1.67; C -0.14 2.07 -0.36; H 0.71 2.53 -0.88; C -1.18 1.41 -1.07; H -1.07 1.40 -2.16; C -2.59 1.34 -0.52; H -3.14 0.54 -1.04; H -3.12 2.28 -0.76; C -2.57 1.09 0.99; H -3.14 0.18 1.25; H -3.04 1.91 1.55; C -1.14 0.92 1.48; H -1.03 0.51 2.49; Br 2.13 1.09 -2.82; H 1.68 -0.23 -1.40"}], "lowest_complexes_found": [{"what": "the products' complex", "enthalpy_over_the_free_reactants_at_298_K_kJ_mol": {"ωB97M-V": -35.4, "PW6B95-D3(BJ)": -35.6, "PBE0-D3(BJ)": -41.8, "r²SCAN-D4": -50.1, "range": "14.7 kJ/mol, 36% of their mean size", "signs": "agree"}, "entropy_at_298_K_J_mol_K": -160.0, "parting": ["Rh–C 2.14 Å, order 0.50; summed over that group's 5 donor atoms, 1.99", "H–Br 2.59 Å, order 0.00"], "forming": ["Rh–Br 2.53 Å, order 0.71", "H–C 1.10 Å, order 0.93"], "charge_on_the_first_reactants_atoms_e": 0.3}]}], "rates": {"°C": [100, 200, 300, 400], "log10_rate_constant_cm3_per_molecule_and_s": {"ωB97M-V": [-23.2, -21.2, -19.9, -19.0], "PW6B95-D3(BJ)": [-22.1, -20.3, -19.2, -18.4], "PBE0-D3(BJ)": [-20.7, -19.2, -18.3, -17.6], "r²SCAN-D4": [-19.6, -18.4, -17.6, -17.0], "range": [3.6, 2.8, 2.3, 2.0]}, "ωB97M-V_log10_chance_per_collision": [-13.6, -11.7, -10.4, -9.5], "ωB97M-V_limited_at_300_°C_by": "a saddle", "ωB97M-V_tunnelling_factor_at_the_highest_saddle": [1.0, 1.0, 1.0, 1.0]}, "run_times": ["search over shapes, conformers and spins, with the learned potential OrbMol-v2 (31 atoms): 333 s on 16 vCPUs (AMD EPYC).", "ωB97X-D3(BJ) relaxations and vibrations, and single points in four functionals, in PySCF (31 atoms): 4,658 s on 16 vCPUs (AMD EPYC).", "search over shapes, conformers and spins, with the learned potential OrbMol-v2, 3 runs (2 to 17 atoms): 14 to 50 s each on 4 vCPUs (AMD EPYC).", "ωB97X-D3(BJ) relaxations and vibrations, and single points in four functionals, in PySCF, 2 runs (2 to 17 atoms): 10 to 633 s each on 4 vCPUs (AMD EPYC).", "ωB97X-D3(BJ) relaxations and vibrations, and single points in four functionals, in PySCF (16 atoms): 1,319 s on 8 vCPUs (AMD EPYC).", "search for a reaction's path, with the learned potential OrbMol-v2, 2 runs (33 atoms): 1,654 to 2,790 s each on 16 vCPUs (AMD EPYC, Intel Xeon).", "ωB97X-D3(BJ) saddle search and vibrations, and single points in four functionals, in PySCF (33 atoms): 8,054 s on 16 vCPUs (AMD EPYC).", "ωB97X-D3(BJ) relaxation of a complex, its vibrations, and single points in four functionals, in PySCF (33 atoms): 9,430 s on 16 vCPUs (AMD EPYC)."]}